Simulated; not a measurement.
{"formula": "BeSiO3", "space_group": "Ibam", "property": "effective masses", "method": {"name": "r²SCAN without spin–orbit coupling or phonons, as the bare bands' conductivity masses, averaged over each edge's carriers at 300 K", "program": "The DFT code and BoltzTraP2 26.3.1", "known_error": "In our tests against HSE06 with spin–orbit coupling, r²SCAN's mean masses were 8% off for the electrons of 12 semiconductors and 13% off for the holes of nine, which were mostly too light."}, "notes": ["A carrier's mass is the harmonic mean over directions.", "The distance to the next band is the least at one k-point, among the states within 0.1 eV of the edge.", "Coordinates of k are in the reciprocal axes of the conventional cell.", "The remaining notes are on the crystal's structure and ground state.", "The gap in r²SCAN is typically 20 to 30% too narrow, by our tests."], "structure": {"cell": {"a": 4.626, "b": 10.485, "c": 8.676}, "sites": [["Be", "4a", 0, 0, 0.25], ["Be", "4b", 0.5, 0, 0.25], ["Si", "8j", 0.1917, 0.1615, 0], ["O", "8j", 0.1464, 0.7983, 0], ["O", "16k", 0.2499, 0.4221, 0.3464]], "relaxed_in": "r²SCAN", "starting_structure": "a guess, made by putting other elements into another crystal's structure, and relaxing or resizing it with learned potentials"}, "values": {"electron_mass_mₑ": 0.52, "electron_masses_by_direction_mₑ": {"along b": 0.49, "along c": 0.51, "along a": 0.56}, "electron_density_of_states_mass_mₑ": 0.51, "effective_density_of_conduction_states_at_300_K_per_cm3": 9.2e+18, "conduction_bottom_at": "Γ", "distance_to_the_next_conduction_band_eV": 2.61, "hole_mass_mₑ": 2.3, "hole_masses_by_direction_mₑ": {"along c": 1.4, "along a": 3.0, "along b": 3.5}, "hole_density_of_states_mass_mₑ": 2.3, "effective_density_of_valence_states_at_300_K_per_cm3": 9e+19, "valence_top_at": "zone-boundary point k = (0, 1, 0)", "distance_to_the_next_valence_band_eV": 0.52}, "ground_state": {"method": "r²SCAN", "program": "dft", "energy_above_hull_meV_per_atom": 28, "magnetic_order": "none"}, "notes_on_the_results": {"notes": ["The remaining notes are on the crystal's structure and ground state.", "The crystal's relaxation began in space group C2/c with 20 atoms in the primitive cell, and ended within 0.03 Å of the higher symmetry of space group Ibam."]}, "run_times": {"this_property": ["r²SCAN single point with band energies, 5 runs (20 atoms, 45 k-points): from 11 s (bands at 302 k-points) to 17 s (bands at 320 k-points) on 16 vCPUs (Intel Xeon), summing to 70 s.", "BoltzTraP2, band interpolation and Boltzmann transport (20 atoms, 4 bands, 614 irreducible k-points): 7 s on 4 vCPUs (AMD EPYC).", "Together these used 19 vCPU-minutes."]}}